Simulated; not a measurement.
{"formula": "AgPtF6", "space_group": "P-1", "property": "phonon spectrum", "method": {"name": "harmonic phonons by finite displacements in r²SCAN", "program": "The DFT code for the forces and phonopy 4.13 for the interpolation, with our own scripts for the force constants and sums", "known_error": "In our tests of r²SCAN on magnetic insulators, mostly with a U, the highest optical frequency at Γ, without any longitudinal shift, was typically 1% from the measured one and at worst 35% (17 crystals), and the entropy, which lacks the spins' part, up to 22% too low (4)."}, "notes": ["The force constants are from frozen waves at 8 distinct wavevectors, on a superlattice that is at least 9 Å across. The softest waves were calculated again with more k-points. One further wave was calculated apart, and the interpolation doesn't use it.", "The sums over the modes are given whether or not the crystal survives to each temperature, and leave out anharmonicity, thermal expansion and the spins' part.", "An instability between the calculated wavevectors could be missed, as could a weak one to a uniform strain.", "The Debye temperature is that of a Debye spectrum with the same mean frequency, and can lie far from the usual one, which rests on the sound waves.", "Wavevectors q are in the reciprocal axes of the conventional cell.", "The values leave out spin–orbit coupling.", "The remaining notes are on the crystal's structure and ground state.", "r²SCAN can choose the wrong magnetic order, or give one to a crystal that really has none."], "caution": "Some of these results are doubtful; see the notes after them.", "structure": {"cell": {"a": 4.96, "b": 5.045, "c": 5.473, "alpha": 90.74, "beta": 112.39, "gamma": 117.83}, "sites": [["Ag", "1a", 0, 0, 0], ["Pt", "1g", 0, 0.5, 0.5], ["F", "2i", 0.1617, 0.2667, 0.7294], ["F", "2i", 0.1811, 0.4384, 0.2622], ["F", "2i", 0.4224, 0.8709, 0.7257]], "relaxed_in": "r²SCAN", "starting_structure": "a guess, made by putting other elements into another crystal's structure, and relaxing or resizing it with learned potentials"}, "values": {"has_imaginary_modes": false, "highest_frequency_cm-1": 599, "optical_frequencies_at_gamma_cm-1": [93, 109, 117, 141, 154, 174, 210, 210, 219, 234, 250, 254, 279, 350, 365, 544, 554, 563, 564, 573, 579], "frequencies_at_zone_boundary_cm-1": {"q = (0, 0, 1/2)": [31, 55, 67, 72, 91, 103, 116, 137, 179, 210, 215, 224, 252, 273, 297, 302, 307, 321, 521, 537, 564, 576, 581, 589], "q = (1/2, 0, 0)": [32, 41, 66, 68, 94, 110, 144, 146, 158, 195, 219, 232, 238, 252, 258, 278, 347, 368, 544, 552, 565, 569, 574, 599], "q = (0, 1/2, 0)": [43, 50, 65, 68, 85, 86, 108, 141, 196, 200, 219, 228, 253, 265, 295, 298, 312, 326, 523, 535, 562, 578, 581, 592], "q = (1/2, 1/2, 0)": [45, 70, 72, 81, 87, 88, 108, 155, 188, 200, 215, 230, 236, 264, 294, 306, 307, 330, 524, 541, 564, 574, 580, 582], "q = (1/2, 1/2, 1/2)": [47, 58, 69, 89, 96, 115, 120, 140, 150, 191, 226, 231, 236, 257, 260, 273, 354, 366, 543, 551, 566, 574, 575, 589], "q = (0, 1/2, 1/2)": [48, 60, 64, 71, 101, 104, 142, 144, 151, 182, 229, 233, 235, 254, 262, 271, 350, 368, 546, 554, 565, 572, 575, 584], "q = (1/2, 0, 1/2)": [48, 61, 67, 69, 85, 97, 124, 131, 168, 205, 215, 238, 245, 274, 285, 312, 316, 316, 520, 540, 562, 579, 582, 584]}, "dispersion_cm-1": {"(ζ, 0, 0)": {"ζ = 0": [0, 0, 0, 93, 109, 117, 141, 154, 174, 210, 210, 219, 234, 250, 254, 279, 350, 365, 544, 554, 563, 564, 573, 579], "ζ = 1/8*": [10, 15, 35, 85, 109, 114, 141, 156, 172, 209, 212, 219, 236, 250, 254, 278, 350, 365, 544, 554, 564, 565, 574, 581], "ζ = 1/4*": [21, 26, 65, 74, 96, 112, 141, 157, 165, 205, 215, 222, 241, 249, 256, 276, 349, 366, 543, 553, 564, 567, 574, 588], "ζ = 3/8*": [30, 34, 66, 77, 90, 108, 142, 155, 158, 198, 218, 227, 242, 250, 257, 277, 348, 367, 543, 552, 565, 568, 574, 596], "ζ = 1/2": [32, 41, 66, 68, 94, 110, 144, 146, 158, 195, 219, 232, 238, 252, 258, 278, 347, 368, 544, 552, 565, 569, 574, 599]}, "(0, ζ, 0)": {"ζ = 0": [0, 0, 0, 93, 109, 117, 141, 154, 174, 210, 210, 219, 234, 250, 254, 279, 350, 365, 544, 554, 563, 564, 573, 579], "ζ = 1/8*": [15, 17, 26, 89, 106, 111, 135, 154, 180, 204, 216, 219, 236, 253, 260, 279, 346, 361, 541, 547, 564, 569, 573, 582], "ζ = 1/4*": [29, 35, 49, 72, 97, 106, 121, 151, 188, 201, 218, 223, 243, 264, 267, 284, 334, 352, 533, 540, 563, 574, 577, 587], "ζ = 3/8*": [41, 51, 56, 66, 85, 97, 112, 144, 194, 200, 219, 227, 250, 266, 278, 298, 317, 338, 526, 536, 562, 577, 580, 591], "ζ = 1/2": [43, 50, 65, 68, 85, 86, 108, 141, 196, 200, 219, 228, 253, 265, 295, 298, 312, 326, 523, 535, 562, 578, 581, 592]}, "(0, 0, ζ)": {"ζ = 0": [0, 0, 0, 93, 109, 117, 141, 154, 174, 210, 210, 219, 234, 250, 254, 279, 350, 365, 544, 554, 563, 564, 573, 579], "ζ = 1/8*": [11, 16, 28, 91, 108, 112, 137, 151, 179, 209, 212, 219, 241, 248, 261, 278, 347, 361, 542, 546, 562, 570, 573, 582], "ζ = 1/4*": [20, 31, 54, 84, 94, 113, 127, 145, 181, 210, 213, 221, 249, 257, 274, 277, 337, 349, 532, 542, 562, 574, 577, 586], "ζ = 3/8*": [28, 46, 71, 79, 80, 114, 115, 139, 180, 210, 214, 223, 252, 273, 279, 292, 321, 333, 524, 539, 563, 575, 580, 588], "ζ = 1/2": [31, 55, 67, 72, 91, 103, 116, 137, 179, 210, 215, 224, 252, 273, 297, 302, 307, 321, 521, 537, 564, 576, 581, 589]}}, "density_of_states": {"bin_width_cm-1": 40, "percent_of_modes": [3, 11, 12, 7, 6, 11, 12, 4, 6, 1, 0, 0, 0, 9, 16]}, "mean_frequency_cm-1": 276, "mean_frequency_by_element_cm-1": {"Ag": 131, "Pt": 189, "F": 315}, "debye_temperature_of_the_mean_frequency_K": 530, "widest_gap_cm-1": 152, "branch_groups": [{"branches": 18, "range_cm-1": [0, 368], "kinetic_energy_percent": {"F": 70, "Ag": 17, "Pt": 14}}, {"branches": 6, "range_cm-1": [520, 599], "kinetic_energy_percent": {"F": 91}}], "zero_point_energy_meV_per_atom": 51.4, "vibrational_free_energy_meV_per_atom": {"50 K": 51, "100 K": 47, "200 K": 32, "298 K": 8, "600 K": -104, "1000 K": -310}, "vibrational_entropy_J_per_K_mol_atoms": {"50 K": 3.8, "100 K": 9.5, "200 K": 19.6, "298 K": 27.3, "600 K": 43.0, "1000 K": 55.3}, "isochoric_heat_capacity_J_per_K_mol_atoms": {"50 K": 5.7, "100 K": 11.2, "200 K": 17.7, "298 K": 20.8, "600 K": 23.7, "1000 K": 24.5}, "isochoric_specific_heat_at_298_K_J_per_g_K": 0.399, "mean_on_site_force_constant_N_per_m": {"Ag": 152, "Pt": 839, "F": 148}, "rms_displacement_along_one_axis_at_298_K_Å": null, "rms_displacement_along_one_axis_at_0_K_Å": null, "rms_displacement_by_axis_at_298_K_Å": null}, "ground_state": {"method": "r²SCAN", "program": "dft", "energy_above_hull_meV_per_atom": 0, "magnetic_order": "antiferromagnetic", "kind_of_order_is_decided_in_this_method": false}, "notes_on_the_results": {"notes": ["With so small a gap the electrons are smeared by 0.15 eV, as a metal's are, which can put some of them across it.", "The band gap in r²SCAN is too small for Born charges, so the LO–TO splitting is left out near Γ, and the top of each band of modes may be too low. So may the highest frequency, and any gap between the bands may be too wide or not be real.", "No mode is imaginary at the wavevectors that were calculated. Between them the interpolation dips to 19i cm⁻¹ in a few modes, which is probably its own error. Calculated directly at q = (−1/6, 1/6, 1/6), where it gave 17i, the lowest mode is 17 cm⁻¹. At its other dips, calculated directly, the lowest mode is 31 cm⁻¹ at q = (1/8, 1/8, 1/4).", "The zone's boundary is listed only where a wave doubles the cell. The softest mode there has 63% of its kinetic energy on Pt and 37% on F, and moves the atoms mostly along b.", "The displacements are unsettled and may be far off, and the sums at 50 to 200 K are less sure than the rest, since they rest on the longest waves, which the interpolation makes too soft.", "The forces are those of its calculated antiferromagnetic order at 0 K.", "The dispersion's lines are in the reciprocal axes of the conventional cell, and run from Γ up to the wave that doubles the primitive cell. A point with * is interpolated, which is least sure for the lowest branches, and can make a real mode imaginary. On a superlattice under 10 Å across, a low mode with * can be off by half or more, as one was in our test of HfVGe. Here the interpolation may well make the lowest modes too soft. Without the LO–TO splitting, its longitudinal modes may be too low at ζ = 0, and any interpolated point is less sure.", "The remaining notes are on the crystal's structure and ground state.", "The crystal's relaxation began in space group R-3 with 8 atoms in the primitive cell, and didn't keep that symmetry.", "The magnetic order is undecided, since the states that were compared may fill their orbitals differently.", "Against the structure on which the magnetic orders were first compared, the lowest one's relaxation strains the crystal by up to 6.3% and shifts atoms by up to 0.13 Å.", "Without a U, the gap in r²SCAN of a compound with moments on an open d shell can be several times too narrow."]}, "run_times": {"this_property": ["r²SCAN single point, 166 runs (spin-polarised): from 34 s (16 atoms, 500 k-points) to 4.5 min (32 atoms, 576 k-points) on 16 vCPUs, summing to 5.0 h.", "r²SCAN single point, 24 runs (72 k-points, spin-polarised): from 2.5 min (96 atoms) to 12 min (128 atoms) on 32 vCPUs, summing to 2.0 h.", "phonopy, phonon spectrum and thermal properties from given force constants (8 atoms): 2 s on 4 vCPUs (Intel Xeon).", "phonopy, phonon density of states from given force constants (8 atoms): 2 s on 4 vCPUs (Intel Xeon).", "phonopy, phonon dispersion from given force constants (8 atoms): 1 s on 4 vCPUs (Intel Xeon).", "Together these used 145 vCPU-hours."]}}